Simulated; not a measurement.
{"property": "nucleation of a metal on a surface: a small cluster, flat against heaped", "metal": "Mg", "atoms": 5, "substrate": "bare β-Mo₂N(001)", "series": ["Mg clusters on bare β-Mo₂N(001), by the number of atoms", "Clusters of 5 atoms on bare β-Mo₂N(001), by the metal", "Clusters of 5 Mg atoms, by the substrate"], "slab": "The slab was cut from the bulk crystal, with 4 atomic layers. The lowest 2 are held at the bulk's places. Its cell has 96 atoms. In r²SCAN+rVV10 this slab is slightly lower with weak magnetic moments, which may be an artefact of the functional.", "method": "Plane-wave PAW DFT, with a dipole correction, a 3×3 k-mesh and 0.15 eV of Gaussian smearing, from which the energies are extrapolated to none. PBEsol (cutoff 510 eV) chose the structures. r²SCAN+rVV10 (510 eV) and RPBE (510 eV) relaxed those again wherever they give a value, with no wider search. All are on r²SCAN+rVV10's lattice. In the DFT code each final energy had a search for lower electronic states with collinear spins, which doesn't try every magnetic order. There is no spin–orbit, zero-point or thermal term, and no vibrations were calculated. The free atom is in each method's lowest state, which needn't be the real atom's.", "search": "The learned potentials PET-MAD-S v1.6.0 and PET-OMat-S v1.0.0 (with D3) and a third one relaxed 470 random, grown and altered starts, and any that split or came within 4.3 Å of its periodic image was dropped. PBEsol at 450 eV on a 2×2 k-mesh shifted off Γ began to relax 18 of their low structures, and went on with 4, of which 3 had the full settings. A potential also chose some of the relaxations' steps, but every structure here ends on DFT's own forces (at most 0.06 eV/Å, or 0.08 in the other relaxed methods).", "definitions": "A cluster is heaped if an atom sits on top of others, or stands over 1.2 Å above one and clearly further from the slab, so an upright one counts. Any other is called flat, and can be tilted, puckered or even three-dimensional. Either may be a saddle. One under which a bond of the slab has parted counts apart, as reacted. Reactions, alloying and defects weren't searched for. But for their difference, the energies are of the lower of flat and heaped, and a positive binding is a gain.", "known_errors": "This method missed our own marks against measurements. In r²SCAN+rVV10, dimers' binding on metals had a median error of 47% (0.09 eV; always guessing the measured median gives 34%), too strong in 6 of 14, with the right sign in 10 of 11 changes over 0.1 eV. Lone atoms' binding, nearly all on metals, had a median error of 26% (0.53 eV; always guessing the measured median gives 15%), too strong in 21 of 26, with the right sign in 48 of 62 changes over 0.1 eV. Whether the flat cluster of six is the lower gave the observed wetting in 50 of 59 pairs, and wrongly said 'wets' in 9 and 'does not wet' in 0, while guessing that metals alone are wetted gets 50. No nitride, silica or passivated face was among these. A search of twice the effort from another seed, on 25 random pairs of this sort, ended over 0.1 eV lower for 8 of 129 structures and as much higher for 1 (by at most 1.2 eV, or 11% of that one's binding against free atoms). It found 6 forms that the first hadn't, and missed 3. With a denser mesh (and a metal one layer thicker) or a wider sheet, the binding per atom of 12 clusters of four against free atoms moved by at most 0.09 eV (2%). Heaped less flat moved by at most 0.11 eV (10% of its mean size), but for one case whose new search missed the lowest heap, by 2.0 eV.", "doubts": ["Some of these results are doubtful; see the notes after them."], "energies_eV": {"heaped less flat, for the whole cluster (positive if flat is lower)": {"PBEsol": 1.17, "r²SCAN+rVV10": 1.15, "RPBE": 0.75}, "binding per atom, against lone adatoms": {"PBEsol": 0.31, "r²SCAN+rVV10": 0.38, "RPBE": 0.36}, "binding of the last atom, against a lone adatom": {"PBEsol": 0.37, "r²SCAN+rVV10": 0.35, "RPBE": 0.4}, "energy per atom over the bulk metal": {"PBEsol": -0.44, "r²SCAN+rVV10": -0.43, "RPBE": -0.18}, "binding per atom, against free atoms": {"PBEsol": 2.16, "r²SCAN+rVV10": 2.24, "RPBE": 1.51}, "binding against two clusters, of 3 and 2 atoms": {"PBEsol": 0.68, "r²SCAN+rVV10": 0.78, "RPBE": 0.72}}, "agreement_on_the_sign": {"heaped less flat, for the whole cluster (positive if flat is lower)": "all 3 methods agree", "binding per atom, against lone adatoms": "all 3 methods agree"}, "structures_in_PBEsol": {"surface_cell_ang": [[12.01, 0.0], [0.0, 12.01]], "flat": {"shape": "planar", "raised_atoms": 0, "distances_between_neighbours_ang": [3.01, 3.04, 3.13, 3.13, 3.18], "each_atom's_nearest_in_the_slab_ang": ["N 2.11", "Mo 2.86, Mo 2.87, Mo 2.89, Mo 2.91", "Mo 2.85, Mo 2.89, Mo 2.89, Mo 2.93", "Mo 2.85, Mo 2.87, Mo 2.88, Mo 2.96", "N 2.11"], "heights_over_the_clean_slab's_highest_atom_but_H_ang": [1.84, 1.66, 1.67, 1.68, 1.84], "largest_move_of_a_slab_atom_but_H_ang": 0.27, "bader_charge_e": 4.98, "atoms'_Hirshfeld_moments_muB": [0.0, 0.0, 0.0, 0.0, 0.0], "moment_of_the_cell_muB": 0.0, "work_function_eV": 3.48, "binding_within_the_cluster_lifted_off_and_frozen_eV": 1.08, "binding_of_that_frozen_cluster_to_the_slab_eV": 9.7, "distance_to_its_periodic_image_ang": 6.0, "atoms_from_its_middle_ang": ["Mg -1.40 0.65 0.10", "Mg -1.18 3.64 -0.08", "Mg -1.15 -2.38 -0.07", "Mg 1.77 0.60 -0.06", "Mg 1.97 -2.51 0.10"], "nearest_slab_atoms_ang": ["N 1.85 -2.39 -2.00", "N -1.23 0.66 -2.00", "Mo 0.28 -3.92 -2.00", "Mo 0.39 2.20 -1.98", "Mo -2.70 5.14 -2.01", "Mo 3.37 -0.80 -1.98", "Mo 0.31 -0.86 -2.06", "Mo -2.76 -0.94 -1.99", "Mo 0.29 5.13 -2.07", "Mo -2.71 2.17 -2.08", "Mo -2.69 -3.86 -2.07", "Mo 3.33 -3.88 -2.11", "Mo 3.32 2.13 -2.07"]}, "heaped": {"shape": "three-dimensional", "raised_atoms": 1, "distances_between_neighbours_ang": [3.07, 3.07, 3.11, 3.11, 3.11, 3.11, 3.14, 3.14], "each_atom's_nearest_in_the_slab_ang": ["Mo 2.90, Mo 2.90, Mo 2.93, Mo 2.98", "Mo 2.90, Mo 2.90, Mo 2.93, Mo 2.98", "N 2.14", "N 2.14", "Mo 4.35"], "heights_over_the_clean_slab's_highest_atom_but_H_ang": [1.71, 1.71, 1.86, 1.86, 3.98], "largest_move_of_a_slab_atom_but_H_ang": 0.27, "bader_charge_e": 3.66, "atoms'_Hirshfeld_moments_muB": [0.0, 0.0, 0.0, 0.0, 0.0], "moment_of_the_cell_muB": 0.0, "work_function_eV": 3.72, "binding_within_the_cluster_lifted_off_and_frozen_eV": 1.78, "binding_of_that_frozen_cluster_to_the_slab_eV": 7.83, "distance_to_its_periodic_image_ang": 8.9, "atoms_from_its_middle_ang": ["Mg -1.46 -1.46 -0.52", "Mg 1.46 1.46 -0.52", "Mg -1.64 1.64 -0.36", "Mg 1.64 -1.64 -0.36", "Mg 0.00 0.00 1.76"], "nearest_slab_atoms_ang": ["N -1.53 1.53 -2.49", "N 1.53 -1.53 -2.49", "Mo 3.06 0.05 -2.48", "Mo -3.06 -0.05 -2.48", "Mo 0.05 3.06 -2.48", "Mo -0.05 -3.06 -2.48", "Mo 0.00 0.00 -2.59", "Mo 3.02 -3.02 -2.60", "Mo -3.02 3.02 -2.60", "Mo 2.99 2.99 -2.56", "Mo -2.99 -2.99 -2.56"]}}, "lone_adatom": {"binding_against_the_free_atom_eV": {"PBEsol": 1.84, "r²SCAN+rVV10": 1.86, "RPBE": 1.15}, "in_PBEsol": {"each_atom's_nearest_in_the_slab_ang": ["Mo 2.87, Mo 2.87, Mo 2.88, Mo 2.89"], "heights_over_the_clean_slab's_highest_atom_but_H_ang": [1.63], "largest_move_of_a_slab_atom_but_H_ang": 0.07, "bader_charge_e": 0.91, "atoms'_Hirshfeld_moments_muB": [0.0], "moment_of_the_cell_muB": 0.0, "work_function_eV": 3.79}}, "free_atom's_unpaired_electrons": {"PBEsol": 0.0, "r²SCAN+rVV10": 0.0, "RPBE": 0.0}, "bulk_metal_cohesive_energy_eV": {"PBEsol": 1.72, "r²SCAN+rVV10": 1.82, "RPBE": 1.33}, "clean_slab_in_PBEsol": {"work_function_eV": 3.91}, "other_runs": "Those of the lone adatom, the clean slab and the other references are in this pair's record of two atoms, and each smaller cluster's in its own.", "notes_on_the_results": {"doubts": ["With 4 and 5 Mg a learned potential gave a lower structure that came too near its periodic image, such as an endless chain, so a larger cell may hold a lower and longer shape.", "The clean slab is magnetic in r²SCAN+rVV10, which may be an artefact, and the energies there include whatever of that magnetism the metal quenches."]}, "run_times": ["relaxations with a learned potential, and not DFT, 5 runs (101 atoms): 1 to 23 s each on one shared H100.", "search for a cluster's structures on the learned potential PET-MAD-S v1.6.0 (101 atoms): 653 s on 8 vCPUs (AMD EPYC).", "search for a cluster's structures on the learned potential PET-OMat-S v1.0.0 (101 atoms): 435 s on 8 vCPUs (AMD EPYC).", "PBEsol points of a first look at a cluster, in the DFT code, 7 runs (101 atoms): 11 to 12 s each on one H100.", "PBEsol points of a first look at a cluster (first steps chosen on PET-MAD-S v1.6.0, corrected to them), in the DFT code, 3 runs (101 atoms): 18 to 27 s each on one H100.", "PBEsol points of a first look at a cluster (first steps chosen on PET-OMat-S v1.0.0, corrected to them), in the DFT code, 8 runs (101 atoms): 17 to 26 s each on one H100.", "PBEsol points that relax a cluster (first steps chosen on PET-MAD-S v1.6.0, corrected to them), in the DFT code, 2 runs (101 atoms): 22 to 27 s each on one H100.", "PBEsol points that relax a cluster (first steps chosen on PET-OMat-S v1.0.0, corrected to them), in the DFT code, 2 runs (101 atoms): 23 to 33 s each on one H100.", "PBEsol points that relax a cluster, with the search for lower states (first steps chosen on PET-MAD-S v1.6.0, corrected to them), in the DFT code, 2 runs (101 atoms): 43 to 46 s each on one H100.", "PBEsol points that relax a cluster, with the search for lower states (first steps chosen on PET-OMat-S v1.0.0, corrected to them), in the DFT code (101 atoms): 46 s on one H100.", "r²SCAN+rVV10 points that relax a cluster, with the search for lower states (first steps chosen on PET-MAD-S v1.6.0, corrected to them), in the DFT code, 2 runs (101 atoms): 98 to 142 s each on one H100.", "RPBE points that relax a cluster, with the search for lower states (first steps chosen on PET-MAD-S v1.6.0, corrected to them), in the DFT code, 2 runs (101 atoms): 46 s each on one H100.", "PBEsol single points of a cluster lifted off its slab, with the search for lower states, in the DFT code, 2 runs (5 atoms): 9 to 10 s each on one H100."]}